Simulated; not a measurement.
{"material": "Fm-3m Cu(110) on Fm-3m ZrO₂(110)", "family": "metals on semiconductors and insulators", "design": {"substrate": "ZrO2 Fm-3m", "film": "Cu", "fit": 1}, "method": "One abrupt interface between two stoichiometric slabs in vacuum, at 0 K, with the film strained to the substrate. Indices are on the axes of each space group's standard setting. Each crystal was relaxed beforehand in r²SCAN+rVV10 in VASP. The learned potential PET-MAD ranked its faces and endings, and with D3 chose the arrangement, and but for magnetic metals and some other magnets set the film's thinning and inner displacements and each slab's far face, which DFT holds as they are. r²SCAN+rVV10 in our DFT code (PAW, 480 eV, dipole correction) relaxed up to 6 Å on each side of the interface, and the same atoms of each slab alone, for up to three pairs of endings. The values are those of the pair with the highest work of separation less the cost of its two cuts, which is the potential's less what the bare slabs gain in DFT. Band edges are those of the unstrained bulk crystals in HSE06, plus any spin–orbit shift from r²SCAN in VASP, lined up by the atoms' potentials in each slab's middle, and followed to the interface along any field there.", "check_against_measurements": {"summary": "The barriers were compared with published measurements on 249 pairs, whatever face was measured and with a pair's two barriers related by its measured gap, and were 0.45 eV off for electrons and 0.53 for holes (root mean square), with the largest misses on wide gaps. Their differences between two substrates under one metal beat predicting none, though for electrons only narrowly without the gaps of over 5 eV, but those between two metals on one substrate didn't: they were 0.44 eV off against 0.38, though 70% of those measured at 0.2 eV or more had the right sign. The works were compared with those of 62 pairs, mostly from liquid drops on ceramics or glass and then raised by 28% (the median by which the solid metals' calculated surface energies exceed their liquids' measured surface tensions), and were 0.76 J/m² too high on average, most of all on nitrides, SiC and diamond, and their differences were worse than predicting none (1.04 against 0.54 J/m²). The dipole is unchecked. Where two metals' barriers were calculated to differ by 0.65 eV or more, the measured difference was typically a third of that, so a ranking of metals is the calculation's, and may not hold in real contacts. The 25 electron barriers that were calculated at 0.6 eV or less, with 1.5 eV or more for holes, were 0.5 eV too low on average. About a fifth of the library was added after this comparison: most of its magnets, ordered alloys and semimetals, every crystal of over 24 atoms, and those with Pr, Nd or a noble gas. Eleven electron barriers with those metals, seven of them Cr's, were then 0.77 eV off, or 0.43 without Cr on BN, which was 2.2 eV too low. Three more were stopped unfinished.", "properties": {"electron barrier": {"bar": "missed, with an error in a change of substrate of 0.63 eV, against a bar of 0.40 and 1.31 for predicting no change", "least_change_taken_as_resolved": "0.65 eV"}, "hole barrier": {"bar": "missed, with an error in a change of substrate of 0.80 eV, against a bar of 0.40 and 1.71 for predicting no change", "least_change_taken_as_resolved": "0.8 eV"}}, "failed": {"a barrier's change between two metals on one substrate": "an error of 0.44 eV, against a bar of 0.40 and 0.38 for predicting no change", "work of separation": "an error in a change of 1.04 J/m², against a bar of 0.45 and 0.54 for predicting no change"}}, "known_limit": "Against measurements of liquid metals on crystals with a gap, this method's works of separation did worse than predicting no change. They are those of ideal, clean faces, and can be many times the measured ones, above all on diamond, SiC and nitrides. Our DFT code often warns that a k-mesh, which is shifted off Γ, lacks the crystal's symmetry. For 107 bulk crystals with that warning, the HSE06 gaps were within 0.1 eV of VASP's. Its effect on the slabs is untested.", "warnings": ["Nothing tests how far the two crystals would react in time, or whether this interface could be grown. Other faces, endings or oxygen contents can give very different values."], "substrate": {"formula": "ZrO2", "space_group": "Fm-3m", "lattice_lengths_A": [5.081, 5.081, 5.081], "face": "(110)", "cells_in_the_ending": 1, "outer_planes_before_relaxing": "ZrO₂, ZrO₂ at 1.8 Å", "on_the_relaxed_bare_face": "each element's outermost atom lies at a depth of 0.0 Å for O and 0.3 Å for Zr", "hse06_gap_eV": 5.0, "r2scan_rvv10_gap_without_spin_orbit_coupling_eV": 3.89, "spin_orbit_coupling_included": true, "bare_ionisation_energy_eV": 6.53, "bare_electron_affinity_eV": 1.53}, "film": {"formula": "Cu", "space_group": "Fm-3m", "lattice_lengths_A": [3.569, 3.569, 3.569], "face": "(110)", "cells_in_the_ending": 1, "outer_planes_before_relaxing": "Cu, Cu at 1.3 Å, Cu at 2.5 Å", "note": "The lattice lengths are the unstrained crystal's, and the bare levels the strained film's.", "bare_work_function_eV": 4.53}, "fit": "2 cells of Cu(110) on 1 of ZrO₂(110), with [001] along [1-10], in 18.3 Å² and 53 atoms; the film is strained by +0.7% and +0.7% in the plane and −0.3% along its normal", "values": {"electron_barrier_eV": 1.21, "hole_barrier_eV": 3.78, "work_of_separation_J_per_m2": 1.92, "shortest_distance_across_A": 1.97, "interface_dipole_eV": 1.78}, "standard_errors": {}, "definitions": {"electron_barrier_eV": "The substrate's conduction edge less the Fermi level.", "hole_barrier_eV": "The Fermi level less the substrate's valence edge.", "work_of_separation_J_per_m2": "The energy to part the interface into two relaxed slabs, with the film still strained.", "shortest_distance_across_A": "The shortest distance between an atom of the substrate and one of the film.", "interface_dipole_eV": "How far joining raises the film's levels against the substrate's, from where a common vacuum level puts them."}, "search": ["the learned potential PET-MAD, with D3's dispersion, relaxed 32 placings, and has a work of separation of 2.28 J/m² for this one", "ZrO₂ ends, before relaxing and in one cell of its face, in ZrO₂, ZrO₂ at 1.8 Å"], "other_endings": [], "bonding": "shortest distance across 1.97 Å (Cu–O, the film's atom first); contacts within 1.17 times their covalent radii and 0.7 Å of both atoms' shortest: Cu–O 11.0 per nm² at 1.97–1.99 Å, Cu–Zr 5.5 per nm² at 3.21 Å", "structure": {"cell_A": [[3.593, 0.0, 0.0], [0.0, 5.081, 0.0], [0.0, 0.0, 44.8]], "symbols": "Zr O O Zr O O Zr O O Zr O O Zr O O Zr O O Zr O O Zr O O Zr O O Zr O O Zr O O Cu Cu Cu Cu Cu Cu Cu Cu Cu Cu Cu Cu Cu Cu Cu Cu Cu Cu Cu Cu", "substrate_atoms": 33, "positions_from_the_learned_potential_A": [[0.0, 5.08, 7.19], [1.8, 1.23, 6.92], [1.8, 3.86, 6.92], [1.8, 2.54, 8.58], [0.0, 3.8, 8.76], [0.0, 1.27, 8.76], [3.59, 0.0, 10.63], [1.8, 1.27, 10.55], [1.8, 3.82, 10.55], [1.8, 2.54, 12.34], [0.0, 3.81, 12.34], [0.0, 1.27, 12.34], [0.0, 0.0, 14.14], [1.8, 1.27, 14.14], [1.8, 3.81, 14.14], [1.8, 2.54, 15.93], [0.0, 3.81, 15.93], [0.0, 1.27, 15.93], [0.0, 0.0, 17.73], [1.8, 1.27, 17.73], [1.8, 3.81, 17.73], [1.8, 2.54, 19.53], [0.0, 3.81, 19.53], [0.0, 1.27, 19.53], [0.0, 0.01, 21.25], [1.8, 1.34, 21.33], [1.8, 3.88, 21.34], [1.8, 2.53, 23.16], [3.59, 3.76, 23.12], [0.0, 1.23, 23.1], [3.59, 5.08, 24.76], [1.8, 1.28, 24.9], [1.8, 3.87, 24.91], [0.0, 2.57, 37.88], [1.8, 1.3, 36.76], [0.0, 2.57, 35.46], [1.8, 1.3, 34.23], [0.0, 2.57, 33.0], [1.8, 1.29, 31.75], [0.0, 2.56, 30.54], [1.8, 1.29, 29.26], [0.0, 2.57, 28.07], [1.8, 1.33, 26.86], [0.0, 0.02, 37.88], [1.8, 3.84, 36.76], [0.0, 0.03, 35.46], [1.8, 3.84, 34.23], [0.0, 0.03, 33.0], [1.8, 3.84, 31.75], [0.0, 0.02, 30.52], [1.8, 3.83, 29.27], [0.0, 0.03, 27.98], [1.8, 3.81, 26.87]], "relaxed_positions_A": [[0.0, 5.08, 7.19], [1.8, 1.23, 6.92], [1.8, 3.86, 6.92], [1.8, 2.54, 8.58], [0.0, 3.8, 8.76], [0.0, 1.27, 8.76], [3.59, 0.0, 10.63], [1.8, 1.27, 10.55], [1.8, 3.82, 10.55], [1.8, 2.54, 12.34], [0.0, 3.81, 12.34], [0.0, 1.27, 12.34], [0.0, 0.0, 14.14], [1.8, 1.27, 14.14], [1.8, 3.81, 14.14], [1.8, 2.54, 15.93], [0.0, 3.81, 15.93], [0.0, 1.27, 15.93], [0.0, 0.0, 17.73], [1.8, 1.27, 17.73], [1.8, 3.81, 17.73], [1.8, 2.54, 19.53], [0.0, 3.81, 19.53], [0.0, 1.27, 19.53], [-0.0, 0.02, 21.29], [1.8, 1.39, 21.33], [1.8, 3.94, 21.32], [1.8, 2.52, 23.2], [3.59, 3.72, 23.12], [0.0, 1.19, 23.11], [3.59, 5.06, 24.79], [1.8, 1.28, 24.91], [1.8, 3.87, 24.91], [-0.0, 2.56, 37.93], [1.8, 1.29, 36.81], [0.0, 2.57, 35.51], [1.8, 1.3, 34.28], [0.0, 2.57, 33.05], [1.8, 1.29, 31.79], [0.0, 2.57, 30.57], [1.8, 1.3, 29.3], [0.0, 2.57, 28.05], [1.8, 1.32, 26.88], [-0.0, 0.02, 37.93], [1.8, 3.83, 36.81], [0.0, 0.03, 35.51], [1.8, 3.84, 34.28], [0.0, 0.03, 33.05], [1.8, 3.84, 31.79], [0.0, 0.03, 30.55], [1.8, 3.84, 29.3], [0.0, 0.03, 28.0], [1.8, 3.82, 26.9]], "largest_force_eV_per_A": 0.016}, "run_times": ["structure search with the learned potential PET-MAD and D3 (53 atoms): 90 s on 16 vCPUs (Intel Xeon).", "r²SCAN+rVV10 potentials and edges of a bulk crystal in our DFT code (3 atoms): 3 s on 16 vCPUs (AMD EPYC).", "HSE06 band edges of a bulk crystal in our DFT code (3 atoms): 7 s on 16 vCPUs (Intel Xeon).", "r²SCAN+rVV10 relaxation of a slab in our DFT code, 3 runs (20 to 53 atoms): 24 to 948 s each on 16 vCPUs (AMD EPYC).", "r²SCAN+rVV10 single point of a slab in our DFT code, 3 runs (20 to 53 atoms): 32 to 100 s each on 16 vCPUs (AMD EPYC, Intel Xeon)."]}